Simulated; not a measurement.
{"formula": "FeB12H12", "space_group": "P-1", "property": "magnetic ground state among collinear orders", "method": {"name": "r²SCAN+rVV10", "program": "dft", "known_error": "On insulators without a U in our tests, it told rightly whether a magnet has a net moment or is an antiferromagnet in 124 of 135, missed measured ordered moments by 0.4 μB on average, and gave an order to 9 of 22 that really have none. Its competing phases and elements may have used any of our builds. Put on one zero, their energies agreed within 0.13 meV per atom in nine of ten, but about one magnetic run in fifty ended in another state."}, "notes": ["The moments are spins alone, and a site's is that within a sphere whose radius is about 0.4 of its atom's shortest bond.", "Without a U, the gap in r²SCAN+rVV10 of a compound with moments on an open d shell can be several times too narrow."], "caution": "Some of these results are doubtful; see the notes after them.", "structure": {"cell": {"a": 6.499, "b": 6.666, "c": 11.423, "alpha": 80.45, "beta": 79.11, "gamma": 69.33}, "sites": [["Fe", "2i", 0.1876, 0.2028, 0.2374], ["B", "2i", 0.0372, 0.5694, 0.2021], ["B", "2i", 0.0402, 0.9331, 0.2958], ["B", "2i", 0.0542, 0.1486, 0.8189], ["B", "2i", 0.0564, 0.2866, 0.6695], ["B", "2i", 0.1849, 0.4806, 0.329], ["B", "2i", 0.1875, 0.6993, 0.0877], ["B", "2i", 0.1879, 0.7056, 0.3877], ["B", "2i", 0.1907, 0.9243, 0.1462], ["B", "2i", 0.3352, 0.472, 0.1796], ["B", "2i", 0.3382, 0.8355, 0.2733], ["B", "2i", 0.4297, 0.5533, 0.2943], ["B", "2i", 0.4316, 0.6919, 0.145], ["H", "2i", 0.0606, 0.8921, 0.6663], ["H", "2i", 0.0617, 0.5404, 0.8218], ["H", "2i", 0.1862, 0.3113, 0.3902], ["H", "2i", 0.1884, 0.6939, 0.9843], ["H", "2i", 0.1886, 0.7094, 0.4911], ["H", "2i", 0.1908, 0.093, 0.0845], ["H", "2i", 0.2206, 0.0425, 0.858], ["H", "2i", 0.224, 0.2818, 0.6052], ["H", "2i", 0.4009, 0.3121, 0.9192], ["H", "2i", 0.4046, 0.5533, 0.666], ["H", "2i", 0.4358, 0.297, 0.1417], ["H", "2i", 0.4371, 0.9455, 0.2969]], "relaxed_in": "r²SCAN+rVV10", "starting_structure": "a guess, made by putting other elements into another crystal's structure, and relaxing or resizing it with learned potentials"}, "values": {"magnetic_order": "antiferromagnetic", "kind_of_order_is_decided_in_this_method": true, "net_moment_μB_per_formula_unit": 0.0, "site_moments_μB": {"Fe": [3.16, -3.16]}}, "ground_state": {"method": "r²SCAN+rVV10", "program": "dft", "energy_above_hull_meV_per_atom": 0}, "notes_on_the_results": {"notes": ["By their coarse meshes of k-points, the list's energies can be several meV off.", "The runs in the list of orders had another structure, spin state or filling of the orbitals than the ground state, so their energies don't measure the coupling of its spins.", "The crystal's relaxation began in space group C2/c with 50 atoms in the primitive cell, and didn't keep that symmetry.", "Spins are opposed in 1/4 of the Fe–Fe pairs at 6.49 Å and in all at 6.56 Å. The spins form (010) layers 2.5 to 3.7 Å apart, two up and two down. With its spins parallel, the net moment is 4.00 μB per formula unit, which counts the spin outside the spheres too.", "This is the lowest state found from 23 collinear starts. The list's distances and energies, per Fe, are from rougher runs with fewer k-points, on one structure from earlier in the search, far from the final one. With the two compared states relaxed and with the full k-points, this state lies 0.7 meV per Fe below parallel spins. The list leaves out further states, from −0.4 up.", "Parallel spins gain 95 meV per Fe by a distortion that changes the crystal's symmetry, to which an opposed order led, and the comparison allows for that."]}}